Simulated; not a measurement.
{"series": "Ir clusters on bare MgO(100)", "what_changes": "the number of atoms", "about": "These values are gathered from the members' own records, and the series may have further members that aren't given here. A pair of members is compared in the methods that have both. The methods disagree on it if two put it in opposite orders, each by more than any stated margin, and it's otherwise too close to tell if one is within that margin. Signs are counted likewise. A percentage is null where the mean size is within the margin. Agreement between methods doesn't show that they're right.", "quantities": [{"quantity": "heaped less flat, for the whole cluster (positive if flat is lower), in eV", "methods_and_checks": ["Slab DFT in our DFT code, on the lowest flat and heaped clusters that a search with learned potentials and DFT found. Each semilocal method relaxed those, and any hybrid's or VASP's values are single points. A positive binding is a gain. One that breaks or much stretches a bond of the slab counts as reacted, and is used only where no other was found, or where most clusters react. A cluster is heaped if an atom sits on top of others, or stands over 1.2 Å above one and clearly further from the slab, so an upright one counts. Any other is called flat, and can be tilted, puckered or even three-dimensional. Either may be a saddle. This method missed our own marks against measurements. In r²SCAN+rVV10, dimers' binding on metals had a median error of 47% (0.09 eV; always guessing the measured median gives 34%), too strong in 6 of 14, with the right sign in 10 of 11 changes over 0.1 eV. Lone atoms' binding, nearly all on metals, had a median error of 26% (0.53 eV; always guessing the measured median gives 15%), too strong in 21 of 26, with the right sign in 48 of 62 changes over 0.1 eV. Whether the flat cluster of six is the lower gave the observed wetting in 50 of 59 pairs, and wrongly said 'wets' in 9 and 'does not wet' in 0, while guessing that metals alone are wetted gets 50. No nitride, silica or passivated face was among these. The search can miss a form's lowest cluster, and the slab, its mesh or a sheet's cell can be too small. A search of twice the effort from another seed, on 25 random pairs whose surface mostly stays intact, ended over 0.1 eV lower for 8 of 129 structures and as much higher for 1 (by at most 1.2 eV, or 11% of that one's binding against free atoms). It found 6 forms that the first hadn't, and missed 3. With a denser mesh (and a metal one layer thicker) or a wider sheet, the binding per atom of 12 clusters of four against free atoms moved by at most 0.09 eV (2%). Heaped less flat moved by at most 0.11 eV (10% of its mean size), but for one case whose new search missed the lowest heap, by 2.0 eV."], "members": [{"member": "2 atoms", "r²SCAN+rVV10": 0.11, "PBEsol": 0.05, "rev-vdW-DF2": -0.14, "HSE06+D3(BJ)": 0.16}, {"member": "3 atoms", "r²SCAN+rVV10": -0.68, "PBEsol": -0.44, "rev-vdW-DF2": -0.52}, {"member": "4 atoms", "note": "Its flat form's atoms differ in height by 0.9 Å, so that form isn't a level layer.", "r²SCAN+rVV10": -0.97, "PBEsol": -1.16, "rev-vdW-DF2": -1.13, "HSE06+D3(BJ)": -0.77}, {"member": "5 atoms", "note": "Its flat form's atoms differ in height by 1.1 Å, so that form isn't a level layer. Its own record lists doubts.", "r²SCAN+rVV10": -1.66, "PBEsol": -1.88, "rev-vdW-DF2": -1.42}, {"member": "6 atoms", "note": "Its own record lists doubts.", "r²SCAN+rVV10": -2.09, "PBEsol": -2.3, "rev-vdW-DF2": -1.89, "HSE06+D3(BJ)": -2.2}], "agreement": {"margin": 0.05, "all methods": {"on_each_member's_sign": {"agree": 4, "disagree": 1}, "on_each_pair's_order": {"agree": 10, "disagree": 0}}, "PBEsol against r²SCAN+rVV10": {"on_each_member's_sign": {"agree": 4, "disagree": 0, "too_close_to_tell": 1}, "on_each_pair's_order": {"agree": 10, "disagree": 0}, "mean_difference": -0.088, "mean_absolute_difference_as_percent_of_the_mean_size": 16.7, "mean_absolute_difference_in_changes_between_members_as_percent_of_their_mean_size": 19.9}, "rev-vdW-DF2 against r²SCAN+rVV10": {"on_each_member's_sign": {"agree": 4, "disagree": 1}, "on_each_pair's_order": {"agree": 10, "disagree": 0}, "mean_difference": 0.038, "mean_absolute_difference_as_percent_of_the_mean_size": 18.3, "mean_absolute_difference_in_changes_between_members_as_percent_of_their_mean_size": 24.9}, "HSE06+D3(BJ) against r²SCAN+rVV10": {"on_each_member's_sign": {"agree": 3, "disagree": 0}, "on_each_pair's_order": {"agree": 3, "disagree": 0}, "mean_difference": 0.0467, "mean_absolute_difference_as_percent_of_the_mean_size": 11.4, "mean_absolute_difference_in_changes_between_members_as_percent_of_their_mean_size": 14.1}}}, {"quantity": "binding of the last atom, against a lone adatom, in eV", "methods_and_checks": ["Slab DFT in our DFT code, on the lowest flat and heaped clusters that a search with learned potentials and DFT found. Each semilocal method relaxed those, and any hybrid's or VASP's values are single points. A positive binding is a gain. One that breaks or much stretches a bond of the slab counts as reacted, and is used only where no other was found, or where most clusters react. A cluster is heaped if an atom sits on top of others, or stands over 1.2 Å above one and clearly further from the slab, so an upright one counts. Any other is called flat, and can be tilted, puckered or even three-dimensional. Either may be a saddle. This method missed our own marks against measurements. In r²SCAN+rVV10, dimers' binding on metals had a median error of 47% (0.09 eV; always guessing the measured median gives 34%), too strong in 6 of 14, with the right sign in 10 of 11 changes over 0.1 eV. Lone atoms' binding, nearly all on metals, had a median error of 26% (0.53 eV; always guessing the measured median gives 15%), too strong in 21 of 26, with the right sign in 48 of 62 changes over 0.1 eV. Whether the flat cluster of six is the lower gave the observed wetting in 50 of 59 pairs, and wrongly said 'wets' in 9 and 'does not wet' in 0, while guessing that metals alone are wetted gets 50. No nitride, silica or passivated face was among these. The search can miss a form's lowest cluster, and the slab, its mesh or a sheet's cell can be too small. A search of twice the effort from another seed, on 25 random pairs whose surface mostly stays intact, ended over 0.1 eV lower for 8 of 129 structures and as much higher for 1 (by at most 1.2 eV, or 11% of that one's binding against free atoms). It found 6 forms that the first hadn't, and missed 3. With a denser mesh (and a metal one layer thicker) or a wider sheet, the binding per atom of 12 clusters of four against free atoms moved by at most 0.09 eV (2%). Heaped less flat moved by at most 0.11 eV (10% of its mean size), but for one case whose new search missed the lowest heap, by 2.0 eV."], "members": [{"member": "2 atoms", "r²SCAN+rVV10": 2.49, "PBEsol": 2.82, "rev-vdW-DF2": 2.59, "HSE06+D3(BJ)": 2.08}, {"member": "3 atoms", "r²SCAN+rVV10": 3.41, "PBEsol": 3.77, "rev-vdW-DF2": 3.38}, {"member": "4 atoms", "note": "Its flat form's atoms differ in height by 0.9 Å, so that form isn't a level layer.", "r²SCAN+rVV10": 3.13, "PBEsol": 4.03, "rev-vdW-DF2": 3.74}, {"member": "5 atoms", "note": "Its flat form's atoms differ in height by 1.1 Å, so that form isn't a level layer. Its own record lists doubts.", "r²SCAN+rVV10": 3.47, "PBEsol": 3.78, "rev-vdW-DF2": 3.26}, {"member": "6 atoms", "note": "Its own record lists doubts.", "r²SCAN+rVV10": 3.92, "PBEsol": 4.6, "rev-vdW-DF2": 4.3}], "agreement": {"margin": 0.05, "all methods": {"on_each_member's_sign": {"agree": 5, "disagree": 0}, "on_each_pair's_order": {"agree": 7, "disagree": 3}}, "PBEsol against r²SCAN+rVV10": {"on_each_member's_sign": {"agree": 5, "disagree": 0}, "on_each_pair's_order": {"agree": 7, "disagree": 2, "too_close_to_tell": 1}, "mean_difference": 0.516, "mean_absolute_difference_as_percent_of_the_mean_size": 15.7, "mean_absolute_difference_in_changes_between_members_as_percent_of_their_mean_size": 47.8}, "rev-vdW-DF2 against r²SCAN+rVV10": {"on_each_member's_sign": {"agree": 5, "disagree": 0}, "on_each_pair's_order": {"agree": 7, "disagree": 3}, "mean_difference": 0.17, "mean_absolute_difference_as_percent_of_the_mean_size": 8.1, "mean_absolute_difference_in_changes_between_members_as_percent_of_their_mean_size": 64.1}}}, {"quantity": "energy per atom over the bulk metal, in eV", "methods_and_checks": ["Slab DFT in our DFT code, on the lowest flat and heaped clusters that a search with learned potentials and DFT found. Each semilocal method relaxed those, and any hybrid's or VASP's values are single points. A positive binding is a gain. One that breaks or much stretches a bond of the slab counts as reacted, and is used only where no other was found, or where most clusters react. A cluster is heaped if an atom sits on top of others, or stands over 1.2 Å above one and clearly further from the slab, so an upright one counts. Any other is called flat, and can be tilted, puckered or even three-dimensional. Either may be a saddle. This method missed our own marks against measurements. In r²SCAN+rVV10, dimers' binding on metals had a median error of 47% (0.09 eV; always guessing the measured median gives 34%), too strong in 6 of 14, with the right sign in 10 of 11 changes over 0.1 eV. Lone atoms' binding, nearly all on metals, had a median error of 26% (0.53 eV; always guessing the measured median gives 15%), too strong in 21 of 26, with the right sign in 48 of 62 changes over 0.1 eV. Whether the flat cluster of six is the lower gave the observed wetting in 50 of 59 pairs, and wrongly said 'wets' in 9 and 'does not wet' in 0, while guessing that metals alone are wetted gets 50. No nitride, silica or passivated face was among these. The search can miss a form's lowest cluster, and the slab, its mesh or a sheet's cell can be too small. A search of twice the effort from another seed, on 25 random pairs whose surface mostly stays intact, ended over 0.1 eV lower for 8 of 129 structures and as much higher for 1 (by at most 1.2 eV, or 11% of that one's binding against free atoms). It found 6 forms that the first hadn't, and missed 3. With a denser mesh (and a metal one layer thicker) or a wider sheet, the binding per atom of 12 clusters of four against free atoms moved by at most 0.09 eV (2%). Heaped less flat moved by at most 0.11 eV (10% of its mean size), but for one case whose new search missed the lowest heap, by 2.0 eV."], "members": [{"member": "2 atoms", "r²SCAN+rVV10": 4.25, "PBEsol": 4.55, "rev-vdW-DF2": 4.23}, {"member": "3 atoms", "r²SCAN+rVV10": 3.53, "PBEsol": 3.77, "rev-vdW-DF2": 3.54}, {"member": "4 atoms", "note": "Its flat form's atoms differ in height by 0.9 Å, so that form isn't a level layer.", "r²SCAN+rVV10": 3.24, "PBEsol": 3.31, "rev-vdW-DF2": 3.1}, {"member": "5 atoms", "note": "Its flat form's atoms differ in height by 1.1 Å, so that form isn't a level layer. Its own record lists doubts.", "r²SCAN+rVV10": 3.0, "PBEsol": 3.08, "rev-vdW-DF2": 2.93}, {"member": "6 atoms", "note": "Its own record lists doubts.", "r²SCAN+rVV10": 2.76, "PBEsol": 2.8, "rev-vdW-DF2": 2.65}], "agreement": {"margin": 0.04, "all methods": {"on_each_member's_sign": {"agree": 5, "disagree": 0}, "on_each_pair's_order": {"agree": 10, "disagree": 0}}, "PBEsol against r²SCAN+rVV10": {"on_each_member's_sign": {"agree": 5, "disagree": 0}, "on_each_pair's_order": {"agree": 10, "disagree": 0}, "mean_difference": 0.146, "mean_absolute_difference_as_percent_of_the_mean_size": 4.4, "mean_absolute_difference_in_changes_between_members_as_percent_of_their_mean_size": 19.7}, "rev-vdW-DF2 against r²SCAN+rVV10": {"on_each_member's_sign": {"agree": 5, "disagree": 0}, "on_each_pair's_order": {"agree": 10, "disagree": 0}, "mean_difference": -0.066, "mean_absolute_difference_as_percent_of_the_mean_size": 2.1, "mean_absolute_difference_in_changes_between_members_as_percent_of_their_mean_size": 11.1}}}]}